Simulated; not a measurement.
{"subject": "Diffusion of the Mo vacancy along the (114)[1-10] symmetric tilt boundary of MoSi2 (C11b)", "series": ["Vacancies, alone or with a guest, diffusing along the (114)[1-10] symmetric tilt boundary of MoSi2 (C11b), in which the moving element changes", "Diffusion of the Mo vacancy along grain boundaries of MoSi2 (C11b), in which the boundary changes"], "method": "Plane-wave PAW r²SCAN, at a cutoff of 450 eV, with no spin–orbit coupling, zero-point energy, tunnelling or entropy. The periodic cell has 144 sites and one defect, 9.1 Å from its images. Its size is fixed, as are the atoms at its second boundary, 12.0 Å away. The perfect crystal's cell has 81 sites, and meshes that are about as dense. The perfect crystal's lowest form was also relaxed in r²SCAN in a cell of 432 sites. That changes its lowest energy by +0.00 eV in r²SCAN, +0.00 eV in PBEsol and +0.00 eV in RPBE, and the segregation energies count from there. The perfect crystal's barriers are still the smaller cell's. A learned potential proposed the defect's forms and the hops between them, some of several atoms at once, within about 4.5 Å of the boundary. An optimiser of ours then relaxed on r²SCAN's forces the forms that might be lowest, and the forms and saddles of the lowest routes, aiming at 0.03 eV/Å, on 4 k-points and with a Gaussian smearing of 0.25 eV. Those runs had no spin. For some lesser hop it found only a path that stays under the route's top, and no saddle. Hops in which atoms pass from site to site in a ring round the cell, or that take an antisite about half its width from the rest of the defect, were left out. Each relaxed hop was traced from end to end, in steps that move no atom by more than about 1 Å, so a short one may have no points but its ends and its top. No frequencies were calculated. Each energy is a single point on 29 k-points, with a search for lower electronic states, extrapolated from a smearing of 0.15 eV. There the program solves a few k-points and interpolates to the rest, and the search's trials take a coarser mesh. The other methods are such single points on r²SCAN's deciding structures, on 29 k-points, scaled to their own volume of MoSi2: PBEsol (300 eV, lengths × 0.9978) and RPBE (300 eV, lengths × 1.0101). Lengths, charges and moments are r²SCAN's. A route is a chain of hops that carries the defect on without end, at least partly along the named direction, and its migration barrier is its highest point over that defect's lowest form. Either element could hop into the vacancy, making antisites near it (up to three in the search's starts), so the defect is any such group that lacks one Mo atom, and it travels whole. Routes that need a second vacancy are left out. The clean boundary has the crystal's composition, and a strongly bound defect may mean that a real one doesn't. Each migration barrier counts from the lowest state in its own cell, so where the boundary binds the mover it can have a higher one than the crystal and still carry more.", "known_errors": "In random cases without a gap, a second search, twice as hard and on another potential, changed the easiest direction's value by 0.03 eV on average (2% of the mean value), and by over 0.1 eV in 4 of 32, and the other direction's by 0.02 eV on average (1% of the mean value), and by over 0.1 eV in 3 of 32. In tests, mostly of metals' grain boundaries, a new search in a cell of about twice the area changed the easiest direction's value by 0.15 eV on average (8% of the mean value), and by over 0.1 eV in 7 of 12, and the other direction's by 0.13 eV on average (6% of the mean value), and by over 0.1 eV in 3 of 11. One ordered boundary or interface at 0 K isn't a real one, which is more disordered and has many routes. In MoSi2 and WSi2 a defect's energy can converge slowly with the cell's size. So a weak binding's sign may differ at a lower coverage. ", "lab_check": "Too few measurements could be compared to pass or fail our migration barriers in conducting compounds. The mean error of r²SCAN was 1.56 eV for 3 loosely measured activation energies of guests in films of TiN (205% of their size, with all of ours too high). Such measurements disagree widely, and a film may have open gaps between its grains.", "clean_boundary": {"method": "r²SCAN", "crystal": "C11b", "disorientation_deg": 81.73, "energy_J_m2": 1.927, "excess_volume_A": 0.18, "work_of_separation_J_m2": 3.55, "roomiest_hole_radius_A": 2.0, "roomiest_hole_radius_in_the_bulk_A": 1.73, "repeat_in_coincidence_cells": 1, "found_by": "A search of 1,201 trials on interatomic potentials, ranked by the learned PET-MAD, varied the grains' slide, the boundary's number of atoms and its repeat, at the crystal's composition. r²SCAN relaxed the lowest candidates, and this is the lowest of those that ended soundly, or the simplest that ties with it."}, "doubts": ["Some of these results are doubtful; see the notes after them."], "in_the_perfect_crystal": [{"defect": "the Mo vacancy", "searched": {"PET-MAD": {"starts": 284, "forms": 222, "paths": 135}, "r²SCAN": {"forms": 8, "paths": 4, "further_tops_looked_at": 9}}, "forms": [{"form": "A", "emptiest_Mo_site_before_it_was_emptied": {"neighbours_A": {"Si": [2.6, 2.6, 2.6, 2.6, 2.6, 2.6, 2.6, 2.6, 2.62, 2.62], "Mo": [3.2, 3.2, 3.2, 3.2]}, "next_atom_beyond_those_A": 4.14, "Voronoi_volume_A3": 13.3}, "nearest_atom_to_that_site_now_A": 2.54, "over_the_lowest_form_eV": {"r²SCAN": 0.0}}, {"form": "B", "antisites": ["Si on Mo, 2.6 Å from the empty site"], "element_of_the_empty_site": "Si", "emptiest_Si_site_before_it_was_emptied": {"neighbours_A": {"Si": [2.58, 2.63, 2.63, 2.63, 2.63, 3.2, 3.2, 3.2, 3.2], "Mo": [2.6, 2.6, 2.6, 2.6, 2.62]}, "next_atom_beyond_those_A": 4.11, "Voronoi_volume_A3": 13.4}, "nearest_atom_to_that_site_now_A": 2.43, "over_the_lowest_form_eV": {"r²SCAN": 2.74}}, {"form": "C", "antisites": ["Si on Mo, 5.2 Å from the empty site"], "element_of_the_empty_site": "Si", "emptiest_Si_site_before_it_was_emptied": {"neighbours_A": {"Si": [2.58, 2.63, 2.63, 2.63, 2.63, 3.2, 3.2, 3.2, 3.2], "Mo": [2.6, 2.6, 2.6, 2.6, 2.62]}, "next_atom_beyond_those_A": 4.11, "Voronoi_volume_A3": 13.4}, "nearest_atom_to_that_site_now_A": 1.96, "over_the_lowest_form_eV": {"r²SCAN": 2.91}}, {"form": "D", "antisites": ["Si on Mo, 4.1 Å from the empty site"], "element_of_the_empty_site": "Si", "emptiest_Si_site_before_it_was_emptied": {"neighbours_A": {"Si": [2.58, 2.63, 2.63, 2.63, 2.63, 3.2, 3.2, 3.2, 3.2], "Mo": [2.6, 2.6, 2.6, 2.6, 2.62]}, "next_atom_beyond_those_A": 4.11, "Voronoi_volume_A3": 13.4}, "nearest_atom_to_that_site_now_A": 2.43, "over_the_lowest_form_eV": {"r²SCAN": 3.08}}, {"form": "E", "antisites": ["Si on Mo, 5.2 Å from the empty site"], "element_of_the_empty_site": "Si", "emptiest_Si_site_before_it_was_emptied": {"neighbours_A": {"Si": [2.58, 2.63, 2.63, 2.63, 2.63, 3.2, 3.2, 3.2, 3.2], "Mo": [2.6, 2.6, 2.6, 2.6, 2.62]}, "next_atom_beyond_those_A": 4.11, "Voronoi_volume_A3": 13.4}, "nearest_atom_to_that_site_now_A": 2.47, "over_the_lowest_form_eV": {"r²SCAN": 3.1}}, {"form": "F", "antisites": ["Si on Mo, 5.2 Å from the empty site"], "element_of_the_empty_site": "Si", "emptiest_Si_site_before_it_was_emptied": {"neighbours_A": {"Si": [2.58, 2.63, 2.63, 2.63, 2.63, 3.2, 3.2, 3.2, 3.2], "Mo": [2.6, 2.6, 2.6, 2.6, 2.62]}, "next_atom_beyond_those_A": 4.11, "Voronoi_volume_A3": 13.4}, "nearest_atom_to_that_site_now_A": 2.29, "over_the_lowest_form_eV": {"r²SCAN": 3.38}}, {"form": "G", "antisites": ["Si on Mo, 3.2 Å from the empty site"], "atoms_between_sites": ["Mo"], "element_of_the_empty_site": "Mo", "emptiest_Mo_site_before_it_was_emptied": {"neighbours_A": {"Si": [2.6, 2.6, 2.6, 2.6, 2.6, 2.6, 2.6, 2.6, 2.62, 2.62], "Mo": [3.2, 3.2, 3.2, 3.2]}, "next_atom_beyond_those_A": 4.14, "Voronoi_volume_A3": 13.3}, "nearest_atom_to_that_site_now_A": 1.99, "over_the_lowest_form_eV": {"r²SCAN": 4.78}}, {"form": "H", "antisites": ["Si on Mo, 2.6 Å from the empty site", "Si on Mo, 2.6 Å from the empty site"], "atoms_between_sites": ["Mo"], "element_of_the_empty_site": "Si", "emptiest_Si_site_before_it_was_emptied": {"neighbours_A": {"Si": [2.58, 2.63, 2.63, 2.63, 2.63, 3.2, 3.2, 3.2, 3.2], "Mo": [2.6, 2.6, 2.6, 2.6, 2.62]}, "next_atom_beyond_those_A": 4.11, "Voronoi_volume_A3": 13.4}, "nearest_atom_to_that_site_now_A": 2.28, "over_the_lowest_form_eV": {"r²SCAN": 5.22}}], "main_hops": [{"hop": 1, "between_forms": ["H", "G"], "atoms_that_move_A": [["Si", 1.85]], "Si_at_the_top": {"neighbours_A": {"Si": [2.39, 2.46, 2.56, 2.6, 2.83, 2.93, 2.97], "Mo": [2.41, 2.78]}, "next_atom_beyond_those_A": 3.01, "Voronoi_volume_A3": 15.1, "Bader_charge_e": -0.02}, "top": "Its higher end, as no barrier was found between the two.", "top_over_its_two_ends_eV": {"r²SCAN": [0.0, 0.44]}, "top_over_the_lowest_form_eV": {"r²SCAN": 5.22}}, {"hop": 2, "between_forms": ["G", "D"], "atoms_that_move_A": [["Si", 2.34], ["Mo", 2.0]], "Si_at_the_top": {"neighbours_A": {"Mo": [2.56, 2.61, 2.62, 2.63, 2.69], "Si": [2.57, 2.58, 2.6, 2.68, 3.08, 3.1, 3.22, 3.31]}, "next_atom_beyond_those_A": 3.98, "Voronoi_volume_A3": 14.5, "Bader_charge_e": -0.09}, "top_over_its_two_ends_eV": {"r²SCAN": [1.12, 2.83]}, "top_over_the_lowest_form_eV": {"r²SCAN": 5.9}}], "lowest_route_in_any_direction": {"hops_in_a_repeat": 4, "repeat_A": 3.2, "highest_hop": 2, "migration_barrier_eV": {"r²SCAN": 5.9, "PBEsol": 5.62, "RPBE": 5.33}}}], "at_the_boundary": [{"defect": "the Mo vacancy", "searched": {"PET-MAD": {"starts": 788, "forms": 325, "paths": 1486}, "r²SCAN": {"forms": 76, "paths": 56, "further_tops_looked_at": 116}}, "forms": [{"form": "A", "emptiest_Mo_site_before_it_was_emptied": {"height_A": 1.11, "neighbours_A": {"Si": [2.46, 2.47, 2.52, 2.56, 2.59, 2.59, 2.64, 2.74]}, "next_atom_beyond_those_A": 3.12, "Voronoi_volume_A3": 14.4}, "nearest_atom_to_that_site_now_A": 2.09, "over_the_lowest_form_eV": {"r²SCAN": 0.0}}, {"form": "B", "emptiest_Mo_site_before_it_was_emptied": {"height_A": 1.11, "neighbours_A": {"Si": [2.46, 2.47, 2.52, 2.56, 2.59, 2.59, 2.64, 2.74]}, "next_atom_beyond_those_A": 3.12, "Voronoi_volume_A3": 14.4}, "nearest_atom_to_that_site_now_A": 1.37, "host_atoms_well_off_their_sites": 2, "over_the_lowest_form_eV": {"r²SCAN": 0.08}}, {"form": "C", "emptiest_Mo_site_before_it_was_emptied": {"height_A": 1.11, "neighbours_A": {"Si": [2.46, 2.47, 2.52, 2.56, 2.59, 2.59, 2.64, 2.74]}, "next_atom_beyond_those_A": 3.12, "Voronoi_volume_A3": 14.4}, "nearest_atom_to_that_site_now_A": 1.74, "host_atoms_well_off_their_sites": 1, "over_the_lowest_form_eV": {"r²SCAN": 0.16}}, {"form": "D", "atoms_between_sites": ["Si", "Si", "Si", "Si", "Si", "Si", "Si"], "element_of_the_empty_site": "Si", "emptiest_Si_site_before_it_was_emptied": {"height_A": 0.24, "neighbours_A": {"Si": [2.28, 2.34, 2.5, 2.51, 2.7], "Mo": [2.46, 2.52, 2.66]}, "next_atom_beyond_those_A": 2.99, "Voronoi_volume_A3": 13.2}, "nearest_atom_to_that_site_now_A": 1.71, "host_atoms_well_off_their_sites": 7, "over_the_lowest_form_eV": {"r²SCAN": 0.26}}, {"form": "E", "emptiest_Mo_site_before_it_was_emptied": {"height_A": 1.11, "neighbours_A": {"Si": [2.46, 2.47, 2.52, 2.56, 2.59, 2.59, 2.64, 2.74]}, "next_atom_beyond_those_A": 3.12, "Voronoi_volume_A3": 14.4}, "nearest_atom_to_that_site_now_A": 1.53, "host_atoms_well_off_their_sites": 2, "over_the_lowest_form_eV": {"r²SCAN": 0.28}}, {"form": "F", "atoms_between_sites": ["Si", "Si"], "element_of_the_empty_site": "Si", "emptiest_Si_site_before_it_was_emptied": {"height_A": 0.24, "neighbours_A": {"Si": [2.28, 2.34, 2.5, 2.51, 2.7], "Mo": [2.46, 2.52, 2.66]}, "next_atom_beyond_those_A": 2.99, "Voronoi_volume_A3": 13.2}, "nearest_atom_to_that_site_now_A": 1.85, "host_atoms_well_off_their_sites": 2, "over_the_lowest_form_eV": {"r²SCAN": 0.34}}, {"form": "G", "atoms_between_sites": ["Si", "Si", "Si", "Si"], "element_of_the_empty_site": "Si", "emptiest_Si_site_before_it_was_emptied": {"height_A": 0.24, "neighbours_A": {"Si": [2.28, 2.34, 2.5, 2.51, 2.7], "Mo": [2.46, 2.52, 2.66]}, "next_atom_beyond_those_A": 2.99, "Voronoi_volume_A3": 13.2}, "nearest_atom_to_that_site_now_A": 1.56, "host_atoms_well_off_their_sites": 4, "over_the_lowest_form_eV": {"r²SCAN": 0.37}}, {"form": "H", "emptiest_Mo_site_before_it_was_emptied": {"height_A": 1.11, "neighbours_A": {"Si": [2.46, 2.47, 2.52, 2.56, 2.59, 2.59, 2.64, 2.74]}, "next_atom_beyond_those_A": 3.12, "Voronoi_volume_A3": 14.4}, "nearest_atom_to_that_site_now_A": 1.54, "host_atoms_well_off_their_sites": 2, "over_the_lowest_form_eV": {"r²SCAN": 0.41}}, {"form": "I", "emptiest_Mo_site_before_it_was_emptied": {"height_A": 1.11, "neighbours_A": {"Si": [2.46, 2.47, 2.52, 2.56, 2.59, 2.59, 2.64, 2.74]}, "next_atom_beyond_those_A": 3.12, "Voronoi_volume_A3": 14.4}, "nearest_atom_to_that_site_now_A": 1.59, "host_atoms_well_off_their_sites": 3, "over_the_lowest_form_eV": {"r²SCAN": 0.43}}, {"form": "J", "atoms_between_sites": ["Si"], "element_of_the_empty_site": "Si", "emptiest_Si_site_before_it_was_emptied": {"height_A": 0.24, "neighbours_A": {"Si": [2.28, 2.34, 2.5, 2.51, 2.7], "Mo": [2.46, 2.52, 2.66]}, "next_atom_beyond_those_A": 2.99, "Voronoi_volume_A3": 13.2}, "nearest_atom_to_that_site_now_A": 2.0, "over_the_lowest_form_eV": {"r²SCAN": 1.09}}, {"form": "K", "antisites": ["Mo on Si, 4.5 Å from the empty site"], "atoms_between_sites": ["Si", "Si", "Si"], "element_of_the_empty_site": "Si", "emptiest_Si_site_before_it_was_emptied": {"height_A": 0.24, "neighbours_A": {"Si": [2.28, 2.34, 2.5, 2.51, 2.7], "Mo": [2.46, 2.52, 2.66]}, "next_atom_beyond_those_A": 2.99, "Voronoi_volume_A3": 13.2}, "nearest_atom_to_that_site_now_A": 1.49, "host_atoms_well_off_their_sites": 1, "over_the_lowest_form_eV": {"r²SCAN": 2.34}}, {"form": "L", "antisites": ["Mo on Si, 4.4 Å from the empty site"], "atoms_between_sites": ["Si", "Si", "Si"], "element_of_the_empty_site": "Si", "emptiest_Si_site_before_it_was_emptied": {"height_A": 0.73, "neighbours_A": {"Si": [2.39, 2.44, 2.5, 2.51, 2.86, 2.94], "Mo": [2.47, 2.6, 2.6, 2.69]}, "next_atom_beyond_those_A": 3.25, "Voronoi_volume_A3": 13.4}, "nearest_atom_to_that_site_now_A": 1.74, "over_the_lowest_form_eV": {"r²SCAN": 2.43}}, {"form": "M", "atoms_between_sites": ["Mo", "Si", "Si", "Si"], "element_of_the_empty_site": "Si", "emptiest_Si_site_before_it_was_emptied": {"height_A": 0.24, "neighbours_A": {"Si": [2.28, 2.34, 2.5, 2.51, 2.7], "Mo": [2.46, 2.52, 2.66]}, "next_atom_beyond_those_A": 2.99, "Voronoi_volume_A3": 13.2}, "nearest_atom_to_that_site_now_A": 2.01, "host_atoms_well_off_their_sites": 4, "over_the_lowest_form_eV": {"r²SCAN": 2.49}}, {"form": "N", "antisites": ["Mo on Si, 3.6 Å from the empty site", "Si on Mo, 2.5 Å from the empty site"], "atoms_between_sites": ["Si", "Si"], "element_of_the_empty_site": "Si", "emptiest_Si_site_before_it_was_emptied": {"height_A": 1.65, "neighbours_A": {"Si": [2.39, 2.54, 2.59, 2.62, 2.7, 2.82, 3.11, 3.15], "Mo": [2.54, 2.55, 2.55, 2.77]}, "next_atom_beyond_those_A": 3.59, "Voronoi_volume_A3": 13.4}, "nearest_atom_to_that_site_now_A": 2.0, "host_atoms_well_off_their_sites": 1, "over_the_lowest_form_eV": {"r²SCAN": 2.94}}, {"form": "O", "atoms_between_sites": ["Mo", "Si", "Si"], "element_of_the_empty_site": "Si", "emptiest_Si_site_before_it_was_emptied": {"height_A": 0.73, "neighbours_A": {"Si": [2.39, 2.44, 2.5, 2.51, 2.86, 2.94], "Mo": [2.47, 2.6, 2.6, 2.69]}, "next_atom_beyond_those_A": 3.25, "Voronoi_volume_A3": 13.4}, "nearest_atom_to_that_site_now_A": 1.55, "host_atoms_well_off_their_sites": 2, "over_the_lowest_form_eV": {"r²SCAN": 3.54}}], "main_hops": [{"hop": 1, "between_forms": ["K", "N"], "atoms_that_move_A": [["Si", 2.42], ["Si", 2.07], ["Si", 1.53], ["Si", 0.81]], "Si_at_the_top": {"height_A": 1.11, "neighbours_A": {"Si": [2.41, 2.43, 2.59, 2.7], "Mo": [2.49, 2.55]}, "next_atom_beyond_those_A": 3.04, "Voronoi_volume_A3": 16.5, "Bader_charge_e": -0.04}, "top_over_its_two_ends_eV": {"r²SCAN": [1.1, 0.49]}, "top_over_the_lowest_form_eV": {"r²SCAN": 3.44}}, {"hop": 2, "between_forms": ["J", "O"], "atoms_that_move_A": [["Mo", 1.72], ["Si", 1.51]], "Mo_at_the_top": {"height_A": 0.5, "neighbours_A": {"Si": [2.37, 2.45, 2.48, 2.5, 2.84, 2.93], "Mo": [2.66, 2.79]}, "next_atom_beyond_those_A": 3.13, "Voronoi_volume_A3": 15.3, "Bader_charge_e": 0.21}, "top_over_its_two_ends_eV": {"r²SCAN": [2.54, 0.08]}, "top_over_the_lowest_form_eV": {"r²SCAN": 3.62}}, {"hop": 3, "between_forms": ["O", "L"], "atoms_that_move_A": [["Mo", 1.62]], "Mo_at_the_top": {"height_A": 0.01, "neighbours_A": {"Si": [2.3, 2.46, 2.47, 2.56, 2.84, 2.87], "Mo": [2.69, 2.87]}, "next_atom_beyond_those_A": 3.0, "Voronoi_volume_A3": 14.9, "Bader_charge_e": 0.15}, "top_over_its_two_ends_eV": {"r²SCAN": [0.2, 1.31]}, "top_over_the_lowest_form_eV": {"r²SCAN": 3.75}}, {"hop": 4, "between_forms": ["M", "I"], "atoms_that_move_A": [["Si", 1.93], ["Mo", 1.9], ["Si", 1.87], ["Si", 1.58]], "Si_at_the_top": {"height_A": 0.19, "neighbours_A": {"Si": [2.33, 2.45], "Mo": [2.52, 2.53, 2.59]}, "next_atom_beyond_those_A": 2.96, "Voronoi_volume_A3": 16.7, "Bader_charge_e": 0.0}, "top_over_its_two_ends_eV": {"r²SCAN": [1.27, 3.33]}, "top_over_the_lowest_form_eV": {"r²SCAN": 3.76}}], "lowest_route_along_[1-10]": {"hops_in_a_repeat": 12, "repeat_A": {"[1-10]": 2.26, "[22-1]": 5.98}, "highest_hop": 4, "migration_barrier_eV": {"r²SCAN": 3.76, "PBEsol": 3.54, "RPBE": 3.32}}, "lowest_route_along_[22-1]": {"hops_in_a_repeat": 12, "repeat_A": {"[1-10]": 2.26, "[22-1]": 5.98}, "highest_hop": 4, "migration_barrier_eV": {"r²SCAN": 3.76, "PBEsol": 3.54, "RPBE": 3.32}}}], "result": {"in the perfect crystal": {"migration_barrier_eV": {"r²SCAN": 5.9, "PBEsol": 5.62, "RPBE": 5.33}}, "along [1-10]": {"migration_barrier_eV": {"r²SCAN": 3.76, "PBEsol": 3.54, "RPBE": 3.32}}, "along [22-1]": {"migration_barrier_eV": {"r²SCAN": 3.76, "PBEsol": 3.54, "RPBE": 3.32}}, "segregation_energy_eV_negative_if_bound": {"r²SCAN": -1.71, "PBEsol": -1.55, "RPBE": -1.47}, "easiest_top_over_the_lowest_state_in_the_perfect_crystal_eV": {"r²SCAN": 2.05, "PBEsol": 2.0, "RPBE": 1.85}, "easiest_direction_less_the_perfect_crystal_eV": {"r²SCAN": -2.14, "PBEsol": -2.08, "RPBE": -2.01}, "agreement": "The methods agree on the sign. In r²SCAN, PBEsol and RPBE the migration barrier is lower along the boundary. They span 0.13 eV, or 6% of the largest.", "with_the_segregation_energy_counted": {"about": "That difference plus the segregation energy is the change in the activation energy of the flux that this defect carries, while it's dilute and in equilibrium with the perfect crystal. A strongly bound one soon fills its sites, and then gains less. Another defect may carry more.", "easiest_direction_less_the_perfect_crystal_eV": {"r²SCAN": -3.85, "PBEsol": -3.63, "RPBE": -3.48}, "agreement": "The methods agree on the sign. In r²SCAN, PBEsol and RPBE that flux has a lower activation energy along the boundary. They span 0.37 eV, or 10% of the largest."}, "log10_rates": {"about": "The common logarithm of (kT/h) exp(−E/kT), per second, with that migration barrier as E. The prefactor is assumed, and entropies and correlation are left out, so it may be off by a few powers of ten. It's for a defect that is already there.", "at_100_C": {"easiest direction": {"r²SCAN": -37.9, "PBEsol": -34.9, "RPBE": -31.9, "spread": 6.0}, "perfect crystal": {"r²SCAN": -66.8, "PBEsol": -63.0, "RPBE": -59.1, "spread": 7.7}}, "at_400_C": {"easiest direction": {"r²SCAN": -15.0, "PBEsol": -13.4, "RPBE": -11.7, "spread": 3.3}, "perfect crystal": {"r²SCAN": -31.0, "PBEsol": -28.9, "RPBE": -26.8, "spread": 4.2}}}}, "structures": {"of": "the Mo vacancy, at the boundary, relaxed in r²SCAN", "cell_A": [[6.792, -5.9819, 0.0], [6.792, 5.9819, 0.0], [0.0, 0.0, 24.0344]], "boundary_at_z_A": 12.02, "symbols": "Si Si Si Si Si Si Si Si Si Si Si Si Si Si Si Si Si Si Mo Mo Mo Mo Mo Mo Si Si Si Si Si Si Si Si Si Si Si Si Si Si Si Si Si Si Si Si Si Si Si Si Si Si Si Si Si Si Si Si Si Si Si Si Si Si Si Si Si Si Si Si Si Si Si Si Si Si Si Si Si Si Si Si Si Si Si Si Si Si Si Si Si Si Si Si Si Si Si Si Si Si Si Si Si Si Mo Mo Mo Mo Mo Mo Mo Mo Mo Mo Mo Mo Mo Mo Mo Mo Mo Mo Mo Mo Mo Mo Mo Mo Mo Mo Mo Mo Mo Mo Mo Mo Mo Mo Mo Mo Mo Mo Mo Mo Mo", "lowest_form_A": [[0.8, 2.63, 0.24], [2.66, 1.52, 0.98], [2.45, 4.25, 1.65], [2.05, 0.12, 22.04], [-0.24, 3.44, 22.35], [2.27, 4.42, 23.31], [5.33, 2.63, 0.24], [7.18, 1.52, 0.98], [6.98, 4.25, 1.65], [6.58, 0.12, 22.04], [4.29, 3.44, 22.35], [6.79, 4.42, 23.31], [9.86, 2.63, 0.24], [11.71, 1.52, 0.98], [11.51, 4.25, 1.65], [11.11, 0.12, 22.04], [8.82, 3.44, 22.35], [11.32, 4.42, 23.31], [0.06, 5.03, 0.49], [-0.24, 0.86, 22.92], [4.58, 5.03, 0.49], [4.29, 0.86, 22.92], [9.11, 5.03, 0.49], [8.82, 0.86, 22.92], [0.18, 3.34, 2.56], [0.22, 5.93, 3.01], [2.48, 5.07, 4.06], [0.21, 1.64, 4.5], [2.48, 0.78, 5.51], [2.48, 3.35, 5.98], [0.22, 2.52, 7.02], [0.22, 5.07, 7.49], [2.48, 4.24, 8.5], [0.21, 0.81, 8.88], [0.21, 5.84, 10.04], [2.54, 2.51, 10.34], [-0.02, 1.18, 11.24], [1.3, 3.27, 12.13], [-0.4, 4.49, 13.02], [-0.21, 1.73, 13.62], [2.07, 2.65, 14.54], [2.04, 0.08, 15.02], [-0.21, 0.92, 16.05], [2.06, 4.34, 16.49], [-0.21, 5.2, 17.52], [-0.21, 2.63, 17.99], [2.05, 3.47, 19.02], [2.05, 0.91, 19.48], [-0.21, 1.75, 20.49], [2.05, 5.2, 20.93], [4.7, 3.34, 2.56], [4.75, 5.93, 3.01], [7.01, 5.07, 4.05], [4.74, 1.65, 4.49], [7.01, 0.77, 5.51], [7.01, 3.35, 5.98], [4.76, 2.51, 7.01], [4.74, 5.08, 7.48], [7.03, 4.21, 8.48], [4.73, 0.77, 8.92], [4.74, 5.87, 10.04], [7.06, 2.5, 10.29], [4.54, 1.56, 11.31], [6.04, 3.47, 12.11], [4.16, 4.49, 13.0], [4.36, 1.75, 13.66], [6.61, 2.65, 14.55], [6.59, 0.06, 15.03], [4.32, 0.92, 16.07], [6.58, 4.35, 16.49], [4.32, 5.2, 17.52], [4.32, 2.63, 17.99], [6.58, 3.48, 19.02], [6.58, 0.9, 19.48], [4.32, 1.75, 20.49], [6.58, 5.2, 20.92], [9.23, 3.34, 2.56], [9.28, 5.93, 3.01], [11.54, 5.08, 4.05], [9.26, 1.64, 4.49], [11.53, 0.78, 5.51], [11.53, 3.36, 5.98], [9.27, 2.5, 7.0], [9.29, 5.08, 7.47], [11.53, 4.23, 8.49], [9.28, 0.77, 8.92], [9.2, 5.82, 10.07], [11.6, 2.54, 10.38], [9.06, 1.58, 11.28], [10.5, 3.37, 12.27], [8.7, 4.47, 13.09], [8.86, 1.75, 13.67], [11.14, 2.64, 14.58], [11.09, 0.06, 15.01], [8.85, 0.91, 16.06], [11.12, 4.34, 16.51], [8.85, 5.21, 17.52], [8.85, 2.63, 18.0], [11.11, 3.47, 19.02], [11.11, 0.9, 19.49], [8.85, 1.75, 20.49], [11.11, 5.2, 20.93], [0.25, 0.78, 2.07], [2.47, 2.5, 3.52], [0.22, 4.2, 5.0], [-2.04, 5.92, 6.47], [2.48, 1.64, 7.98], [0.21, 3.33, 9.44], [2.5, 5.11, 10.92], [2.01, 5.2, 14.06], [-0.21, 3.49, 15.53], [2.05, 1.78, 17.0], [4.32, 0.07, 18.49], [-0.21, 4.34, 19.98], [2.06, 2.64, 21.43], [4.78, 0.78, 2.07], [7.0, 2.5, 3.52], [4.75, 4.21, 5.0], [2.48, 5.92, 6.48], [7.0, 1.62, 7.96], [4.76, 3.37, 9.45], [9.03, 6.91, 12.48], [6.75, 0.97, 12.5], [6.56, 5.19, 14.05], [4.32, 3.49, 15.5], [6.58, 1.78, 17.0], [8.84, 0.06, 18.48], [4.32, 4.34, 19.98], [6.59, 2.64, 21.42], [9.31, 0.78, 2.07], [11.53, 2.5, 3.52], [9.27, 4.21, 4.99], [7.01, 5.92, 6.5], [11.53, 1.64, 7.98], [9.26, 3.34, 9.37], [11.54, 5.12, 10.92], [11.2, 0.99, 12.54], [11.08, 5.22, 14.09], [8.85, 3.48, 15.54], [11.11, 1.78, 17.01], [13.37, 0.06, 18.48], [8.85, 4.34, 19.98], [11.12, 2.63, 21.43]], "top_of_the_easiest_route_A": [[0.8, 2.63, 0.24], [2.66, 1.52, 0.98], [2.45, 4.25, 1.65], [2.05, 0.12, 22.04], [-0.24, 3.44, 22.35], [2.27, 4.42, 23.31], [5.33, 2.63, 0.24], [7.18, 1.52, 0.98], [6.98, 4.25, 1.65], [6.58, 0.12, 22.04], [4.29, 3.44, 22.35], [6.79, 4.42, 23.31], [9.86, 2.63, 0.24], [11.71, 1.52, 0.98], [11.51, 4.25, 1.65], [11.11, 0.12, 22.04], [8.82, 3.44, 22.35], [11.32, 4.42, 23.31], [0.06, 5.03, 0.49], [-0.24, 0.86, 22.92], [4.58, 5.03, 0.49], [4.29, 0.86, 22.92], [9.11, 5.03, 0.49], [8.82, 0.86, 22.92], [0.18, 3.34, 2.55], [0.23, 5.93, 3.0], [2.49, 5.08, 4.05], [0.23, 1.64, 4.49], [2.5, 0.78, 5.52], [2.5, 3.36, 5.98], [0.25, 2.5, 7.0], [0.24, 5.06, 7.44], [2.52, 4.26, 8.47], [0.27, 0.73, 8.93], [0.14, 5.9, 9.93], [2.47, 2.66, 10.47], [0.24, 1.59, 11.27], [1.72, 4.99, 11.52], [-0.29, 4.37, 12.96], [-0.1, 1.8, 13.56], [1.99, 2.6, 14.63], [2.07, 0.09, 15.09], [-0.25, 0.91, 16.05], [2.04, 4.32, 16.54], [-0.23, 5.2, 17.53], [-0.23, 2.62, 18.0], [2.04, 3.47, 19.03], [2.04, 0.9, 19.5], [-0.22, 1.75, 20.49], [2.04, 5.2, 20.94], [4.71, 3.34, 2.55], [4.76, 5.93, 3.0], [7.02, 5.07, 4.05], [4.75, 1.64, 4.48], [7.02, 0.78, 5.49], [7.03, 3.35, 5.97], [4.76, 2.5, 6.98], [4.77, 5.07, 7.45], [7.04, 4.2, 8.47], [4.72, 0.76, 8.89], [4.76, 5.85, 10.0], [6.76, 2.47, 10.35], [4.61, 1.55, 11.27], [3.23, 3.46, 12.79], [5.04, 4.82, 12.2], [4.56, 1.62, 13.68], [6.57, 2.78, 14.46], [6.55, 0.05, 15.04], [4.31, 0.92, 16.08], [6.55, 4.35, 16.5], [4.31, 5.21, 17.49], [4.31, 2.65, 17.98], [6.57, 3.48, 19.02], [6.57, 0.91, 19.48], [4.32, 1.75, 20.49], [6.57, 5.2, 20.93], [9.24, 3.34, 2.56], [9.29, 5.93, 3.01], [11.55, 5.07, 4.05], [9.28, 1.64, 4.48], [11.56, 0.78, 5.49], [11.56, 3.35, 5.97], [9.3, 2.48, 7.0], [9.29, 5.07, 7.47], [11.54, 4.2, 8.46], [9.31, 0.79, 8.97], [9.34, 5.89, 10.02], [11.61, 2.46, 10.34], [8.51, 2.74, 11.71], [10.78, 3.32, 12.35], [8.75, 4.56, 13.12], [8.72, 1.69, 13.89], [11.06, 2.6, 14.63], [11.06, 0.01, 14.81], [8.82, 0.87, 16.14], [11.1, 4.34, 16.53], [8.82, 5.2, 17.55], [8.82, 2.63, 18.01], [11.1, 3.47, 19.02], [11.1, 0.9, 19.49], [8.84, 1.75, 20.5], [11.1, 5.2, 20.93], [0.26, 0.78, 2.06], [2.48, 2.5, 3.51], [0.23, 4.2, 4.98], [-2.03, 5.91, 6.46], [2.5, 1.64, 7.97], [0.23, 3.37, 9.42], [2.29, 1.0, 12.56], [1.94, 5.18, 14.12], [-0.25, 3.46, 15.5], [2.04, 1.78, 17.03], [4.3, 0.06, 18.5], [-0.22, 4.34, 19.98], [2.06, 2.63, 21.44], [4.79, 0.78, 2.06], [7.01, 2.5, 3.51], [4.76, 4.2, 4.98], [2.5, 5.92, 6.45], [7.03, 1.62, 7.97], [4.73, 3.34, 9.36], [7.18, 5.02, 10.9], [6.78, 0.93, 12.49], [6.63, 5.29, 14.12], [4.3, 3.48, 15.53], [6.57, 1.78, 17.01], [8.83, 0.06, 18.5], [4.31, 4.34, 19.98], [6.59, 2.63, 21.43], [9.32, 0.78, 2.05], [11.54, 2.5, 3.51], [9.29, 4.2, 4.99], [7.04, 5.91, 6.47], [11.58, 1.62, 7.94], [9.33, 3.33, 9.4], [11.61, 5.07, 10.88], [10.27, 0.91, 12.11], [11.08, 5.17, 14.09], [8.83, 3.5, 15.57], [11.09, 1.77, 17.0], [13.36, 0.07, 18.5], [8.84, 4.34, 19.99], [11.12, 2.63, 21.43]]}, "notes_on_the_results": {"doubts": ["For the Mo vacancy, at the boundary: its highest hop along [1-10] moves 4 atoms at once, by 7.3 Å in all, in a cell only 9.1 Å wide, so its barrier may depend on that width.", "For the Mo vacancy, at the boundary: its highest hop along [22-1] moves 4 atoms at once, by 7.3 Å in all, in a cell only 9.1 Å wide, so its barrier may depend on that width."]}, "run_times": ["search for forms and paths on the learned potential PET-MAD, 3 runs (143 atoms): 69 to 10,773 s each on 16 vCPUs (AMD EPYC).", "r²SCAN relaxations of forms, paths and saddles in the DFT code, 174 runs (80 to 143 atoms): 50 to 5,705 s each on 8 vCPUs (AMD EPYC, AMD EPYC 9755, Intel Xeon, Intel Xeon 6975P-C).", "search for forms and paths on the learned potential PET-MAD, 52 runs (80 to 143 atoms): 4 to 3,845 s each on 8 vCPUs (AMD EPYC, Intel Xeon).", "r²SCAN relaxations of forms, paths and saddles in the DFT code (143 atoms): 4,100 s on 32 vCPUs (AMD EPYC 9755).", "r²SCAN relaxations of forms, paths and saddles in the DFT code, 33 runs (143 atoms): 10 to 89 s each on one H100.", "force constants on the learned potential PET-MAD, from which DFT's optimiser starts, 20 runs (143 atoms): 35 to 112 s each on 8 vCPUs (AMD EPYC, AMD EPYC 9755, Intel Xeon).", "r²SCAN single point, with a search for lower electronic states, in the DFT code, 21 runs (143 to 432 atoms): 26 to 71 s each on one H100.", "PBEsol stresses of the perfect crystal, for its lattice, in the DFT code (3 atoms): 20 s on 16 vCPUs (AMD EPYC).", "PBEsol single point, with a search for lower electronic states, in the DFT code, 5 runs (143 to 432 atoms): 16 to 35 s each on one H100.", "RPBE stresses of the perfect crystal, for its lattice, in the DFT code (3 atoms): 19 s on 16 vCPUs (AMD EPYC).", "RPBE single point, with a search for lower electronic states, in the DFT code, 5 runs (143 to 432 atoms): 16 to 32 s each on one H100.", "r²SCAN single point, with a search for lower electronic states, in the DFT code (144 atoms): 28 s on one H200.", "PBEsol single point, with a search for lower electronic states, in the DFT code (144 atoms): 20 s on one H200.", "RPBE single point, with a search for lower electronic states, in the DFT code (144 atoms): 15 s on one H200.", "r²SCAN single point, with a search for lower electronic states, in the DFT code, 11 runs (80 to 81 atoms): 213 to 501 s each on 8 vCPUs (AMD EPYC).", "PBEsol single point, with a search for lower electronic states, in the DFT code, 4 runs (80 to 81 atoms): 78 to 147 s each on 8 vCPUs (AMD EPYC, Intel Xeon).", "RPBE single point, with a search for lower electronic states, in the DFT code, 4 runs (80 to 81 atoms): 91 to 142 s each on 8 vCPUs (AMD EPYC).", "r²SCAN relaxation (80 atoms): 47 s on 8 vCPUs (AMD EPYC).", "rev-vdW-DF2 stresses of the perfect crystal, for its lattice, in the DFT code (3 atoms): 36 s on 16 vCPUs (Intel Xeon).", "rev-vdW-DF2 single point, with a search for lower electronic states, in the DFT code, 2 runs (80 to 81 atoms): 110 to 112 s each on 8 vCPUs (AMD EPYC).", "r²SCAN relaxation (431 atoms): 21 s on one H100.", "rev-vdW-DF2 single point, with a search for lower electronic states, in the DFT code, 2 runs (431 to 432 atoms): 30 to 34 s each on one H100."]}